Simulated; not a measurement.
{"subject": "a clean grain boundary", "material": "NiAl (CsCl type)", "boundary": "Σ25 (430)[001] symmetric tilt boundary", "method": "Plane-wave PAW DFT in our DFT code, at 0 K, without vibrations or spin–orbit coupling. The cell is a periodic bicrystal of 84 atoms, with two equivalent boundaries about 12 Å apart. r²SCAN relaxed its atoms (to 0.01 eV/Å, from a shaken start in place of the program's test for saddles) and its third vector, with the other two held at r²SCAN's bulk lattice. The boundary's energy is the bicrystal's excess over the perfect crystal, on the same k-points in the plane. The work of separation is the energy to part one boundary into two faces in the same repeat, so it has no plastic work and no larger reconstruction. The faces are as the cut leaves them, and may keep part of the boundary. r²SCAN relaxed the faces on a coarser mesh, and their energy is on the bicrystal's. The values in PBEsol and RPBE are single points on r²SCAN's structures, scaled evenly to each method's own bulk volume. The bicrystal's mesh has 88 k-points, a Gaussian smearing of 0.15 eV is extrapolated to none, and the smooth cutoff's middle is 480 eV in r²SCAN, 450 eV in PBEsol and 450 eV in RPBE. The search for lower electronic states was on for these energies.", "search": "Potentials only proposed the structures. 2,977 trials, many with annealing, varied the grains' slide and the boundary's number of atoms, in repeats of up to 2 coincidence cells, at the crystal's own composition. Most ran on the learned potential NEP89, and the learned potential PET-MAD ranked the best. The first two searches, which were independent, ended on the same energy. r²SCAN relaxed 5 candidates, and this is the lowest that ended soundly, or the simplest within 0.003 J/m² plus 0.7% of it. The cut is the weakest that the potential found among 79 flat and wavy ones, with the two weakest compared in r²SCAN.", "lab_check": "Our energies of conducting compounds' boundaries have no lab check, as we found no usable measurement.", "our_tests": "These are of samples from all our crystals. Of 62 boundaries searched again, about three times as long and from other seeds, 4 fell by 3 to 5% in energy and no other by over 1%. In 30, grains 1.7 times as thick changed the energy by 1.3% on average (at most 6.5%), and the excess volume by 0.03 Å (10% of its mean). Relaxing 13 again, with no symmetry and the program's own tolerances and test for saddles, left 12 within 0.5%, while one grain of the other transformed. On six, VASP's r²SCAN was within 3% of our DFT code's in the work of separation, and in the energy within 4%, or 0.003 J/m² for a twin of 0.02.", "doubts": ["Its work of separation is an upper bound, as a larger repeat or a further search may find a weaker cut.", "Some of these results are doubtful; see the notes after them."], "geometry": {"relation": "The upper grain is the lower one turned by 180° about the boundary's normal.", "disorientation_deg": 16.3, "lower_grain's_directions": {"x": "[001]", "y": "[3-40]"}, "r²SCAN_lattice_constants_A": [2.864, 2.864, 2.864], "in_series": ["symmetric tilt about [001], at 73.7° (the tilt angle, which is 0° on (100))"]}, "boundary_energy_J_m2": {"r²SCAN": 1.059, "PBEsol": 0.994, "RPBE": 0.874}, "work_of_separation_J_m2": {"r²SCAN": 2.95, "PBEsol": 3.09, "RPBE": 2.39}, "agreement": "The methods agree on the sign of the boundary's energy, and span 17% of r²SCAN's value. The methods agree on the sign of the work of separation, and span 24% of r²SCAN's value.", "r²SCAN_form": {"about": "A bond joins unlike atoms within 3.1 Å, so any between like atoms go uncounted. An atom is disturbed if its nearest shells, of twelve or more atoms, lie, as a root mean square, over a tenth of the shortest bond from their places in either grain. A hole's radius is the distance from its middle to the nearest nucleus. Counts are for one boundary.", "excess_volume_A3_per_A2": 0.27, "repeat_in_coincidence_cells": 1, "repeat's_area_A2": 41.0, "the_boundary's_plane_is": "a mirror", "disturbed_atoms_per_nm2": 36.6, "net_bonds_missing_per_nm2": 9.8, "bonds_cut_in_separation_per_nm2": 29.3, "shortest_distances_A": {"bicrystal": {"Al–Al": 2.64, "Al–Ni": 2.36, "Ni–Ni": 2.29}, "bulk": {"Al–Al": 2.86, "Al–Ni": 2.48, "Ni–Ni": 2.86}}, "roomiest_hole's_radius_A": {"bicrystal": 2.12, "bulk": 1.6}}, "r²SCAN_sites": {"about": "The 12 most disturbed of the boundary's unlike sites, and then the bulk's.", "columns": ["element", "height_over_the_boundary_A", "in_each_repeat", "bonds", "shortest_bond_A", "mean_bond_A", "voronoi_volume_A3"], "rows": [["Ni", 1.15, 2, 6, 2.36, 2.48, 12.1], ["Al", 1.42, 2, 6, 2.43, 2.47, 13.4], ["Al", 0.0, 1, 6, 2.43, 2.44, 12.3], ["Al", 0.0, 1, 10, 2.58, 2.66, 13.6], ["Ni", 1.95, 2, 8, 2.41, 2.46, 11.6], ["Ni", 0.0, 1, 8, 2.53, 2.55, 12.7], ["Ni", 0.0, 1, 8, 2.44, 2.48, 11.6], ["Al", 0.0, 1, 8, 2.47, 2.51, 12.1], ["Ni", 2.26, 2, 8, 2.45, 2.57, 12.6], ["Al", 2.99, 2, 8, 2.36, 2.46, 11.5], ["Ni", 2.05, 2, 8, 2.48, 2.5, 12.0], ["Al", 4.1, 2, 8, 2.48, 2.5, 12.0], ["Ni", "bulk", null, 8, 2.48, 2.48, 11.7], ["Al", "bulk", null, 8, 2.48, 2.48, 11.7]]}, "r²SCAN_other_forms": [{"repeat_in_coincidence_cells": 2, "boundary_energy_J_m2": 1.088, "excess_volume_A3_per_A2": 0.26}, {"repeat_in_coincidence_cells": 1, "boundary_energy_J_m2": 1.101, "excess_volume_A3_per_A2": 0.3}], "r²SCAN_structure": {"about": "The relaxed bicrystal, in Cartesian Å. One boundary lies at z = 12.30, and the other at about 0.", "cell": [[2.864, 0.0, 0.0], [0.0, 14.319, 0.0], [0.0, 0.0, 24.596]], "atoms": ["Al 1.43 12.18 0.00", "Al 1.43 7.93 0.00", "Al 1.43 3.94 0.00", "Ni 0.00 10.04 0.00", "Ni 0.00 5.92 0.00", "Ni 0.00 14.09 1.15", "Al 1.43 1.71 1.42", "Ni 0.00 3.72 1.95", "Al 1.43 5.73 2.04", "Ni 0.00 7.77 2.05", "Al 1.43 9.80 2.07", "Ni 0.00 11.77 2.26", "Al 1.43 13.72 2.99", "Ni 0.00 1.39 3.39", "Al 1.43 3.41 3.87", "Ni 0.00 5.42 4.08", "Al 1.43 7.46 4.10", "Ni 0.00 9.49 4.12", "Al 1.43 11.46 4.41", "Ni 0.00 13.46 4.96", "Al 1.43 1.14 5.37", "Ni 0.00 3.12 5.88", "Al 1.43 5.12 6.09", "Ni 0.00 7.16 6.15", "Al 1.43 9.20 6.20", "Ni 0.00 11.20 6.42", "Al 1.43 13.18 6.92", "Ni 0.00 0.86 7.34", "Al 1.43 2.86 7.89", "Ni 0.00 4.83 8.18", "Al 1.43 6.86 8.19", "Ni 0.00 8.90 8.21", "Al 1.43 10.91 8.43", "Ni 0.00 12.93 8.91", "Al 1.43 0.60 9.31", "Ni 0.00 2.55 10.03", "Al 1.43 4.52 10.22", "Ni 0.00 6.55 10.25", "Al 1.43 8.59 10.26", "Ni 0.00 10.60 10.35", "Al 1.43 12.61 10.88", "Ni 0.00 0.23 11.15", "Al 1.43 2.13 12.30", "Al 1.43 6.39 12.30", "Al 1.43 10.38 12.30", "Ni 0.00 4.28 12.30", "Ni 0.00 8.40 12.30", "Ni 0.00 0.23 13.44", "Al 1.43 12.61 13.72", "Ni 0.00 10.60 14.25", "Al 1.43 8.59 14.33", "Ni 0.00 6.55 14.34", "Al 1.43 4.52 14.37", "Ni 0.00 2.55 14.56", "Al 1.43 0.60 15.28", "Ni 0.00 12.93 15.69", "Al 1.43 10.91 16.16", "Ni 0.00 8.90 16.38", "Al 1.43 6.86 16.40", "Ni 0.00 4.83 16.42", "Al 1.43 2.86 16.71", "Ni 0.00 0.86 17.26", "Al 1.43 13.18 17.67", "Ni 0.00 11.20 18.18", "Al 1.43 9.20 18.39", "Ni 0.00 7.16 18.45", "Al 1.43 5.12 18.50", "Ni 0.00 3.12 18.72", "Al 1.43 1.14 19.22", "Ni 0.00 13.46 19.63", "Al 1.43 11.46 20.19", "Ni 0.00 9.49 20.47", "Al 1.43 7.46 20.49", "Ni 0.00 5.42 20.51", "Al 1.43 3.41 20.73", "Ni 0.00 1.39 21.21", "Al 1.43 13.72 21.61", "Ni 0.00 11.77 22.33", "Al 1.43 9.80 22.52", "Ni 0.00 7.77 22.55", "Al 1.43 5.73 22.56", "Ni 0.00 3.72 22.64", "Al 1.43 1.71 23.18", "Ni 0.00 14.09 23.45"]}, "notes_on_the_results": {"doubts": ["The grains are distorted even in their middles (an atom's neighbours lie up to 0.19 Å from their places), so the two boundaries interact. ", "Its other forms may differ from it only in their grains' thickness."]}, "run_times": ["search for the boundary's low forms, on the learned potential NEP89 (in LAMMPS) and the learned potential PET-MAD, 4 runs: 871 to 1,320 s each on 16 vCPUs (AMD EPYC, Intel Xeon).", "r²SCAN relaxation of the bulk, in our DFT code (2 atoms): 13 s on 16 vCPUs (AMD EPYC).", "r²SCAN relaxation of one form of the boundary, with single points of it and of the perfect crystal, in our DFT code, 2 runs (164 atoms): 177 to 350 s each on 32 vCPUs (AMD EPYC).", "r²SCAN relaxation of one form of the boundary, with single points of it and of the perfect crystal, in our DFT code, 3 runs (80 to 84 atoms): 163 to 214 s each on 16 vCPUs (AMD EPYC, Intel Xeon).", "r²SCAN single points of the bicrystal and the perfect crystal, in our DFT code, 2 runs (80 to 84 atoms): 511 to 588 s each on 16 vCPUs (AMD EPYC, Intel Xeon).", "search for the weakest cut, on the learned potential PET-MAD (84 atoms): 102 s on 16 vCPUs (AMD EPYC).", "r²SCAN relaxation and single point of the cleaved cell, in our DFT code, 2 runs (84 atoms): 1,302 to 2,460 s each on 16 vCPUs (AMD EPYC).", "PBEsol relaxation of the bulk, in our DFT code (2 atoms): 12 s on 16 vCPUs (AMD EPYC).", "PBEsol single points of the bicrystal and the perfect crystal, in our DFT code (84 atoms): 195 s on 16 vCPUs (AMD EPYC).", "PBEsol single point of the cleaved cell, in our DFT code (84 atoms): 217 s on 16 vCPUs (AMD EPYC).", "RPBE relaxation of the bulk, in our DFT code (2 atoms): 17 s on 16 vCPUs (AMD EPYC).", "RPBE single points of the bicrystal and the perfect crystal, in our DFT code (84 atoms): 186 s on 16 vCPUs (AMD EPYC).", "RPBE single point of the cleaved cell, in our DFT code (84 atoms): 262 s on 16 vCPUs (AMD EPYC).", "r²SCAN single points of the bicrystal and the perfect crystal, in our DFT code (164 atoms): 720 s on 32 vCPUs (AMD EPYC)."]}